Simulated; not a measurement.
{"material": "I-4 Ni₃P(110) on F-43m AlP(110)", "family": "metals on semiconductors and insulators", "design": {"substrate": "AlP", "film": "Ni3P", "fit": 1}, "method": "One abrupt interface between two stoichiometric slabs in vacuum, at 0 K, with the film strained to the substrate. Indices are on the axes of each space group's standard setting. Each crystal was relaxed beforehand in r²SCAN+rVV10 in VASP. The learned potential PET-MAD ranked its faces and endings, and with D3 chose the arrangement, and but for magnetic metals and some other magnets set the film's thinning and inner displacements and each slab's far face, which DFT holds as they are. r²SCAN+rVV10 in our DFT code (PAW, 480 eV, dipole correction) relaxed up to 6 Å on each side of the interface, and the same atoms of each slab alone, for up to three pairs of endings. The values are those of the pair with the highest work of separation less the cost of its two cuts, which is the potential's less what the bare slabs gain in DFT. Band edges are those of the unstrained bulk crystals in HSE06, plus any spin–orbit shift from r²SCAN in VASP, lined up by the atoms' potentials in each slab's middle, and followed to the interface along any field there.", "check_against_measurements": {"summary": "The barriers were compared with published measurements on 249 pairs, whatever face was measured and with a pair's two barriers related by its measured gap, and were 0.45 eV off for electrons and 0.53 for holes (root mean square), with the largest misses on wide gaps. Their differences between two substrates under one metal beat predicting none, though for electrons only narrowly without the gaps of over 5 eV, but those between two metals on one substrate didn't: they were 0.44 eV off against 0.38, though 70% of those measured at 0.2 eV or more had the right sign. The works were compared with those of 62 pairs, mostly from liquid drops on ceramics or glass and then raised by 28% (the median by which the solid metals' calculated surface energies exceed their liquids' measured surface tensions), and were 0.76 J/m² too high on average, most of all on nitrides, SiC and diamond, and their differences were worse than predicting none (1.04 against 0.54 J/m²). The dipole is unchecked. Where two metals' barriers were calculated to differ by 0.65 eV or more, the measured difference was typically a third of that, so a ranking of metals is the calculation's, and may not hold in real contacts. The 25 electron barriers that were calculated at 0.6 eV or less, with 1.5 eV or more for holes, were 0.5 eV too low on average. About a fifth of the library was added after this comparison: most of its magnets, ordered alloys and semimetals, every crystal of over 24 atoms, and those with Pr, Nd or a noble gas. Eleven electron barriers with those metals, seven of them Cr's, were then 0.77 eV off, or 0.43 without Cr on BN, which was 2.2 eV too low. Three more were stopped unfinished.", "properties": {"electron barrier": {"bar": "missed, with an error in a change of substrate of 0.63 eV, against a bar of 0.40 and 1.31 for predicting no change", "least_change_taken_as_resolved": "0.65 eV"}, "hole barrier": {"bar": "missed, with an error in a change of substrate of 0.80 eV, against a bar of 0.40 and 1.71 for predicting no change", "least_change_taken_as_resolved": "0.8 eV"}}, "failed": {"a barrier's change between two metals on one substrate": "an error of 0.44 eV, against a bar of 0.40 and 0.38 for predicting no change", "work of separation": "an error in a change of 1.04 J/m², against a bar of 0.45 and 0.54 for predicting no change"}}, "known_limit": "Against measurements of liquid metals on crystals with a gap, this method's works of separation did worse than predicting no change. They are those of ideal, clean faces, and can be many times the measured ones, above all on diamond, SiC and nitrides. Our DFT code often warns that a k-mesh, which is shifted off Γ, lacks the crystal's symmetry. For 107 bulk crystals with that warning, the HSE06 gaps were within 0.1 eV of VASP's. Its effect on the slabs is untested.", "warnings": ["Nothing tests how far the two crystals would react in time, or whether this interface could be grown. Other faces, endings or oxygen contents can give very different values."], "substrate": {"formula": "AlP", "space_group": "F-43m", "lattice_lengths_A": [5.464, 5.464, 5.464], "face": "(110)", "cells_in_the_ending": 1, "outer_planes_before_relaxing": "AlP, AlP at 1.9 Å", "on_the_relaxed_bare_face": "each element's outermost atom lies at a depth of 0.0 Å for P and 0.6 Å for Al", "hse06_gap_eV": 2.27, "r2scan_rvv10_gap_without_spin_orbit_coupling_eV": 1.86, "spin_orbit_coupling_included": false, "bare_ionisation_energy_eV": 6.28, "bare_electron_affinity_eV": 4.02}, "film": {"formula": "Ni3P", "space_group": "I-4", "lattice_lengths_A": [8.844, 8.844, 4.317], "face": "(110)", "cells_in_the_ending": 1, "outer_planes_before_relaxing": "Ni₂, NiP at 0.4 Å, P at 1.0 Å, Ni at 1.3 Å", "on_the_relaxed_bare_face": "each element's outermost atom lies at a depth of 0.0 Å for Ni and 0.1 Å for P", "note": "The lattice lengths are the unstrained crystal's, and the bare levels the strained film's.", "bare_work_function_eV": 4.89}, "fit": "3 cells of Ni₃P(110) on 4 of AlP(110), with [1-11] along [1-1-2], in 84.4 Å² and 176 atoms; the film is strained by +3.3% and +0.9% in the plane and −1.8% along its normal", "values": {"electron_barrier_eV": 0.87, "hole_barrier_eV": 1.39, "work_of_separation_J_per_m2": 1.59, "shortest_distance_across_A": 2.18, "interface_dipole_eV": -0.0}, "standard_errors": {}, "definitions": {"electron_barrier_eV": "The substrate's conduction edge less the Fermi level.", "hole_barrier_eV": "The Fermi level less the substrate's valence edge.", "work_of_separation_J_per_m2": "The energy to part the interface into two relaxed slabs, with the film still strained.", "shortest_distance_across_A": "The shortest distance between an atom of the substrate and one of the film.", "interface_dipole_eV": "How far joining raises the film's levels against the substrate's, from where a common vacuum level puts them."}, "search": ["the learned potential PET-MAD, with D3's dispersion, relaxed 32 placings, and has a work of separation of 1.64 J/m² for this one", "AlP ends, before relaxing and in one cell of its face, in AlP, AlP at 1.9 Å", "Ni₃P ends, before relaxing and in one cell of its face, in Ni₂, NiP at 0.4 Å, P at 1.0 Å, Ni at 1.3 Å"], "other_endings": [], "bonding": "shortest distance across 2.18 Å (Ni–P, the film's atom first); contacts within 1.17 times their covalent radii and 0.7 Å of both atoms' shortest: Ni–P 10.7 per nm² at 2.18–2.67 Å, Ni–Al 8.3 per nm² at 2.31–2.62 Å", "structure": {"cell_A": [[3.863, 5.464, 0.0], [-11.59, 5.464, 0.0], [0.0, 0.0, 43.2]], "symbols": "Al P Al P Al P Al P Al P Al P Al P Al P Al P Al P Al P Al P Al P Al P Al P Al P Al P Al P Al P Al P Al P Al P Al P Al P Al P Al P Al P Al P Al P Al P Al P Al P Al P Al P Al P Al P Al P Al P Al P Al P Ni Ni P Ni P Ni Ni Ni Ni Ni Ni P Ni P Ni Ni Ni Ni P Ni P Ni Ni Ni Ni Ni Ni P Ni P Ni Ni Ni Ni P Ni P Ni Ni Ni Ni Ni Ni P Ni P Ni Ni Ni Ni P Ni P Ni Ni Ni Ni Ni Ni P Ni P Ni Ni Ni Ni P Ni P Ni Ni Ni Ni Ni Ni P Ni P Ni Ni Ni Ni P Ni P Ni Ni Ni Ni Ni Ni P Ni P Ni Ni", "substrate_atoms": 80, "positions_from_the_learned_potential_A": [[-5.8, 7.79, 7.22], [-7.73, 6.69, 6.61], [-7.73, 5.47, 8.63], [-5.8, 9.56, 8.73], [-5.79, 8.18, 10.66], [-7.73, 6.81, 10.62], [-7.73, 5.46, 12.57], [-5.8, 9.56, 12.57], [-5.8, 8.2, 14.5], [-7.73, 6.83, 14.5], [-7.73, 5.46, 16.43], [-5.8, 9.56, 16.43], [-5.8, 8.2, 18.37], [-7.73, 6.83, 18.37], [-7.73, 5.44, 20.27], [-5.81, 9.54, 20.33], [-5.77, 8.14, 22.26], [-7.76, 6.84, 22.17], [-7.85, 5.56, 24.1], [-5.69, 9.28, 24.34], [-1.94, 7.79, 7.22], [-3.87, 6.69, 6.61], [-3.86, 5.47, 8.63], [-5.8, 4.1, 8.73], [-1.93, 8.18, 10.66], [-3.86, 6.81, 10.62], [-3.86, 5.46, 12.57], [-5.8, 4.1, 12.57], [-1.93, 8.2, 14.5], [-3.86, 6.83, 14.5], [-3.86, 5.46, 16.43], [-5.8, 4.1, 16.43], [-1.93, 8.2, 18.37], [-3.86, 6.83, 18.37], [-3.85, 5.47, 20.32], [-5.79, 4.1, 20.29], [-1.98, 8.21, 22.22], [-3.86, 6.81, 22.27], [-3.97, 5.57, 24.36], [-5.84, 4.16, 24.1], [-9.66, 7.79, 7.22], [-0.0, 1.22, 6.61], [-0.0, 0.0, 8.63], [1.93, 4.1, 8.73], [-9.66, 8.18, 10.66], [0.0, 1.34, 10.62], [0.0, 0.0, 12.57], [1.93, 4.1, 12.57], [1.93, 2.73, 14.5], [-0.0, 1.37, 14.5], [0.0, 0.0, 16.43], [1.93, 4.1, 16.43], [1.93, 2.73, 18.37], [-0.0, 1.37, 18.37], [-7.74, 10.9, 20.28], [1.91, 4.1, 20.27], [1.87, 2.66, 22.13], [-0.02, 1.28, 22.25], [-7.7, 10.68, 24.1], [1.87, 3.99, 24.03], [-1.94, 2.33, 7.22], [-0.0, 6.69, 6.61], [-0.0, 5.47, 8.63], [-1.93, 4.1, 8.73], [-1.93, 2.72, 10.66], [0.0, 6.81, 10.62], [-0.0, 5.46, 12.57], [-1.93, 4.1, 12.57], [-1.93, 2.73, 14.5], [-0.0, 6.83, 14.5], [-0.0, 5.46, 16.43], [-1.93, 4.1, 16.43], [-1.93, 2.73, 18.37], [-0.0, 6.83, 18.37], [0.01, 5.5, 20.28], [-1.9, 4.12, 20.29], [-1.88, 2.77, 22.22], [0.02, 6.97, 22.13], [0.06, 5.49, 23.9], [-1.97, 4.32, 23.99], [-5.93, 5.43, 36.59], [-3.36, 5.99, 36.54], [-4.16, 4.0, 36.44], [-2.13, 8.25, 36.34], [-7.71, 4.28, 36.07], [-4.67, 7.71, 35.62], [-6.83, 6.36, 34.59], [-4.54, 5.29, 34.51], [-2.53, 6.66, 34.24], [-6.7, 3.73, 34.11], [-4.96, 7.61, 33.21], [-4.66, 3.89, 32.89], [-6.24, 5.49, 32.34], [-8.03, 4.01, 32.36], [-3.78, 5.77, 32.04], [-2.37, 7.96, 31.97], [-4.54, 3.74, 30.64], [-4.56, 7.96, 30.64], [-5.34, 5.9, 30.28], [-7.35, 4.73, 30.28], [-2.52, 8.15, 29.74], [-3.35, 6.04, 29.39], [-5.59, 4.53, 28.48], [-5.83, 7.12, 28.46], [-3.88, 8.47, 28.08], [-1.51, 7.35, 28.0], [-3.84, 5.67, 26.95], [-6.03, 5.84, 26.73], [-4.95, 3.3, 26.0], [-2.87, 7.5, 26.29], [-4.98, 7.54, 25.75], [-7.24, 4.19, 25.94], [-3.36, 1.79, 36.59], [-0.79, 2.35, 36.54], [2.28, 5.82, 36.44], [0.44, 4.61, 36.34], [-1.27, 6.1, 36.07], [-2.09, 4.07, 35.62], [-4.26, 2.72, 34.59], [-1.97, 1.65, 34.51], [0.05, 3.02, 34.24], [-0.26, 5.55, 34.11], [-2.38, 3.97, 33.21], [1.78, 5.71, 32.89], [-3.67, 1.84, 32.34], [-1.59, 5.83, 32.36], [-1.21, 2.13, 32.04], [0.2, 4.32, 31.97], [1.92, 5.56, 30.69], [-2.01, 4.32, 30.67], [-2.79, 2.29, 30.28], [-0.93, 6.56, 30.31], [0.07, 4.53, 29.81], [-0.73, 2.44, 29.54], [0.88, 6.35, 28.55], [-3.32, 3.41, 28.38], [-1.36, 4.84, 28.22], [1.15, 3.85, 28.09], [-1.19, 2.13, 27.21], [-3.32, 1.95, 26.61], [1.39, 5.39, 26.05], [-0.33, 3.97, 26.48], [-2.46, 3.88, 26.04], [-1.1, 6.04, 25.95], [-8.51, 9.07, 36.59], [-5.94, 9.63, 36.54], [-6.73, 7.64, 36.44], [-8.57, 6.43, 36.34], [1.31, 2.46, 36.07], [-11.11, 5.89, 35.62], [2.18, 4.54, 34.59], [-7.12, 8.93, 34.51], [-8.96, 4.84, 34.24], [-9.28, 7.37, 34.11], [0.2, 0.33, 33.21], [-7.23, 7.54, 32.89], [-8.82, 9.13, 32.34], [0.98, 2.19, 32.36], [-6.36, 9.42, 32.04], [-8.81, 6.14, 31.97], [-7.08, 7.36, 30.68], [-10.97, 6.12, 30.67], [-7.89, 9.55, 30.33], [1.7, 2.9, 30.33], [-8.91, 6.3, 29.76], [-5.93, 9.68, 29.31], [-8.06, 8.19, 28.57], [3.21, 5.33, 28.56], [-10.32, 6.88, 28.23], [-8.02, 5.53, 27.91], [-6.11, 9.48, 26.69], [-8.39, 9.43, 26.81], [-7.6, 7.3, 26.1], [-9.42, 6.16, 26.36], [0.07, 0.47, 26.29], [1.53, 2.8, 25.89]], "relaxed_positions_A": [[-5.8, 7.79, 7.22], [-7.73, 6.69, 6.61], [-7.73, 5.47, 8.63], [-5.8, 9.56, 8.73], [-5.79, 8.18, 10.66], [-7.73, 6.81, 10.62], [-7.73, 5.46, 12.57], [-5.8, 9.56, 12.57], [-5.8, 8.2, 14.5], [-7.73, 6.83, 14.5], [-7.73, 5.46, 16.43], [-5.8, 9.56, 16.43], [-5.8, 8.2, 18.37], [-7.73, 6.83, 18.37], [-7.73, 5.45, 20.28], [-5.8, 9.56, 20.32], [-5.73, 8.17, 22.24], [-7.73, 6.9, 22.15], [-7.8, 5.59, 24.06], [-5.63, 9.27, 24.33], [-1.94, 7.79, 7.22], [-3.87, 6.69, 6.61], [-3.86, 5.47, 8.63], [-5.8, 4.1, 8.73], [-1.93, 8.18, 10.66], [-3.86, 6.81, 10.62], [-3.86, 5.46, 12.57], [-5.8, 4.1, 12.57], [-1.93, 8.2, 14.5], [-3.86, 6.83, 14.5], [-3.86, 5.46, 16.43], [-5.8, 4.1, 16.43], [-1.93, 8.2, 18.37], [-3.86, 6.83, 18.37], [-3.84, 5.45, 20.31], [-5.79, 4.11, 20.29], [-1.98, 8.22, 22.23], [-3.84, 6.8, 22.24], [-4.01, 5.63, 24.35], [-5.84, 4.17, 24.1], [-9.66, 7.79, 7.22], [-0.0, 1.22, 6.61], [-0.0, 0.0, 8.63], [1.93, 4.1, 8.73], [-9.66, 8.18, 10.66], [0.0, 1.34, 10.62], [0.0, 0.0, 12.57], [1.93, 4.1, 12.57], [1.93, 2.73, 14.5], [0.0, 1.37, 14.5], [0.0, 0.0, 16.43], [1.93, 4.1, 16.43], [1.93, 2.73, 18.37], [0.0, 1.37, 18.37], [-7.73, 10.93, 20.31], [1.92, 4.11, 20.28], [1.88, 2.7, 22.17], [-0.0, 1.3, 22.3], [-7.6, 10.67, 24.13], [1.9, 4.06, 24.08], [-1.94, 2.33, 7.22], [-0.0, 6.69, 6.61], [-0.0, 5.47, 8.63], [-1.93, 4.1, 8.73], [-1.93, 2.72, 10.66], [0.0, 6.81, 10.62], [0.0, 5.46, 12.57], [-1.93, 4.1, 12.57], [-1.93, 2.73, 14.5], [0.0, 6.83, 14.5], [0.0, 5.46, 16.43], [-1.93, 4.1, 16.43], [-1.93, 2.73, 18.37], [0.0, 6.83, 18.37], [0.02, 5.5, 20.29], [-1.88, 4.11, 20.29], [-1.87, 2.8, 22.26], [0.04, 6.98, 22.14], [0.08, 5.55, 23.93], [-1.99, 4.41, 24.02], [-5.95, 5.41, 36.63], [-3.38, 5.97, 36.58], [-4.17, 3.98, 36.48], [-2.15, 8.23, 36.38], [-7.72, 4.26, 36.11], [-4.68, 7.69, 35.66], [-6.85, 6.34, 34.63], [-4.56, 5.27, 34.55], [-2.54, 6.64, 34.28], [-6.72, 3.71, 34.15], [-4.97, 7.59, 33.25], [-4.67, 3.87, 32.93], [-6.26, 5.47, 32.38], [-8.05, 3.99, 32.4], [-3.8, 5.75, 32.08], [-2.39, 7.94, 32.01], [-4.54, 3.71, 30.68], [-4.56, 7.94, 30.67], [-5.34, 5.88, 30.31], [-7.34, 4.69, 30.32], [-2.51, 8.1, 29.77], [-3.36, 5.99, 29.4], [-5.56, 4.5, 28.53], [-5.84, 7.09, 28.49], [-3.88, 8.47, 28.14], [-1.52, 7.3, 28.02], [-3.83, 5.6, 26.92], [-6.03, 5.76, 26.78], [-5.03, 3.31, 26.05], [-2.94, 7.51, 26.36], [-5.04, 7.5, 25.8], [-7.37, 4.2, 25.9], [-3.37, 1.76, 36.63], [-0.8, 2.33, 36.58], [2.27, 5.8, 36.48], [0.43, 4.59, 36.38], [-1.28, 6.08, 36.11], [-2.11, 4.05, 35.66], [-4.27, 2.7, 34.63], [-1.98, 1.63, 34.55], [0.03, 3.0, 34.28], [-0.28, 5.53, 34.15], [-2.4, 3.95, 33.25], [1.77, 5.69, 32.93], [-3.68, 1.82, 32.38], [-1.61, 5.81, 32.4], [-1.22, 2.11, 32.08], [0.19, 4.3, 32.01], [1.91, 5.55, 30.73], [-2.01, 4.3, 30.7], [-2.81, 2.27, 30.31], [-0.94, 6.53, 30.34], [0.07, 4.48, 29.83], [-0.75, 2.39, 29.56], [0.87, 6.32, 28.58], [-3.33, 3.39, 28.4], [-1.35, 4.8, 28.25], [1.14, 3.79, 28.1], [-1.23, 2.07, 27.25], [-3.38, 1.92, 26.64], [1.37, 5.37, 26.09], [-0.34, 3.92, 26.51], [-2.46, 3.82, 26.06], [-1.17, 6.03, 25.95], [-8.52, 9.05, 36.63], [-5.95, 9.61, 36.58], [-6.75, 7.62, 36.48], [-8.59, 6.41, 36.38], [1.29, 2.44, 36.11], [-11.12, 5.87, 35.66], [2.17, 4.52, 34.63], [-7.14, 8.91, 34.55], [-8.98, 4.82, 34.28], [-9.29, 7.35, 34.15], [0.18, 0.31, 33.25], [-7.25, 7.52, 32.93], [-8.84, 9.11, 32.38], [0.97, 2.17, 32.4], [-6.37, 9.4, 32.08], [-8.83, 6.12, 32.01], [-7.07, 7.32, 30.72], [-10.97, 6.11, 30.69], [-7.9, 9.53, 30.37], [1.69, 2.89, 30.36], [-8.91, 6.25, 29.8], [-5.93, 9.63, 29.36], [-8.06, 8.16, 28.62], [3.18, 5.29, 28.59], [-10.33, 6.85, 28.28], [-8.04, 5.47, 27.96], [-6.14, 9.42, 26.76], [-8.41, 9.36, 26.85], [-7.61, 7.19, 26.12], [-9.46, 6.11, 26.43], [0.03, 0.43, 26.34], [1.52, 2.75, 25.88]], "largest_force_eV_per_A": 0.03}, "run_times": ["structure search with the learned potential PET-MAD and D3 (176 atoms): 386 s on 16 vCPUs (AMD EPYC).", "r²SCAN+rVV10 potentials and edges of a bulk crystal in our DFT code (2 atoms): 12 s on 16 vCPUs (AMD EPYC).", "HSE06 band edges of a bulk crystal in our DFT code (2 atoms): 4 s on 16 vCPUs (AMD EPYC).", "r²SCAN+rVV10 relaxation of a slab in our DFT code, 3 runs (80 to 176 atoms): 166 to 656 s each on 16 vCPUs (Intel Xeon).", "r²SCAN+rVV10 single point of a slab in our DFT code (176 atoms): 344 s on 60 vCPUs (Intel Xeon).", "r²SCAN+rVV10 single point of a slab in our DFT code, 2 runs (80 to 96 atoms): 80 to 326 s each on 16 vCPUs (Intel Xeon)."]}